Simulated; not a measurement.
{"material": "Pnma LaCrO₃(100) on Pm-3m ScF₃(110)", "family": "junctions of semiconductors and insulators", "design": {"substrate": "ScF3", "film": "LaCrO3", "fit": 1}, "method": "One abrupt interface between two stoichiometric slabs in vacuum, at 0 K, with the film strained to the substrate. Indices are on the axes of each space group's standard setting. Each crystal was relaxed beforehand in r²SCAN+rVV10 in VASP. The learned potential PET-MAD ranked its faces and endings, and with D3 chose the arrangement, and but for magnetic metals and some other magnets set the film's thinning and inner displacements and each slab's far face, which DFT holds as they are. r²SCAN+rVV10 in our DFT code (PAW, 480 eV, dipole correction) relaxed up to 6 Å on each side of the interface, and the same atoms of each slab alone, for up to three pairs of endings. The values are those of the pair with the highest work of separation less the cost of its two cuts, which is the potential's less what the bare slabs gain in DFT. Band edges are those of the unstrained bulk crystals in HSE06, plus any spin–orbit shift from r²SCAN in VASP, lined up by the atoms' potentials in each slab's middle, and followed to the interface along any field there.", "check_against_measurements": {"summary": "The valence offsets were compared with published measurements on 103 pairs, whatever face was measured, and the conduction offsets on 40, many of them derived from measured gaps. They were 0.91 and 0.93 eV off (root mean square). Half of the valence offsets were within 0.38 eV, but 19 missed by over 1 eV, and the worst by 3.9 eV. Sorted afterwards, those with a face that is said to be made neutral by a partly filled plane, or with a warning of a field, did no better than predicting no change, and those with a gap of over 6 eV were about 1.2 eV off. The work and the dipole are unchecked. About a fifth of the library was added after this comparison: most of its magnets, ordered alloys and semimetals, every crystal of over 24 atoms, and those with Pr, Nd or a noble gas.", "properties": {"valence offset": {"bar": "missed, with a mean error in a change of 0.92 eV, against a bar of 0.35 and 1.76 for predicting no change", "least_change_taken_as_resolved": "0.95 eV"}, "conduction offset": {"bar": "missed, with a mean error in a change of 0.70 eV, against a bar of 0.35 and 1.42 for predicting no change", "least_change_taken_as_resolved": "0.95 eV"}}}, "warnings": ["HSE06 can miss a magnet's gap by over 1 eV. It makes those of iron(III)'s and chromium(III)'s oxides too wide, and those of manganese(II)'s compounds too narrow.", "Nothing tests how far the two crystals would react in time, or whether this interface could be grown. Other faces, endings or oxygen contents can give very different values."], "caution": "Some of these results are doubtful; see the notes after them.", "substrate": {"formula": "ScF3", "space_group": "Pm-3m", "lattice_lengths_A": [4.032, 4.032, 4.032], "face": "(110)", "cells_in_the_ending": 1, "outer_planes_before_relaxing": "F, ScF at 1.4 Å, F₂ at 2.9 Å (the cut goes through a plane of F₂, and leaves it partly filled, with F)", "on_the_relaxed_bare_face": "each element's outermost atom lies at a depth of 0.0 Å for F and 1.8 Å for Sc", "hse06_gap_eV": 8.79, "r2scan_rvv10_gap_without_spin_orbit_coupling_eV": 6.98, "spin_orbit_coupling_included": false, "bare_ionisation_energy_eV": 12.79, "bare_electron_affinity_eV": 4.0}, "film": {"formula": "LaCrO3", "space_group": "Pnma", "lattice_lengths_A": [5.47, 7.74, 5.513], "face": "(100)", "cells_in_the_ending": 1, "outer_planes_before_relaxing": "O₂, La₂Cr₂O₂ at 1.5 Å, O₄ at 2.9 Å (the cut goes through a plane of O₄, and leaves it partly filled, with O₂)", "on_the_relaxed_bare_face": "each element's outermost atom lies at a depth of 0.0 Å for O, 0.9 Å for La and 1.0 Å for Cr", "space_group_note": "The group is that without the spins. The cell was relaxed in a magnetic order of lower symmetry.", "note": "The lattice lengths are the unstrained crystal's, and the bare levels the strained film's.", "hse06_gap_eV": 4.41, "r2scan_rvv10_gap_without_spin_orbit_coupling_eV": 2.45, "spin_orbit_coupling_included": false, "bare_ionisation_energy_eV": 6.23, "bare_electron_affinity_eV": 1.82}, "fit": "1 cell of LaCrO₃(100) on 2 of ScF₃(110), with [001] along [1-10], in 46.0 Å² and 126 atoms; the film is strained by +4.2% and +3.4% in the plane and −2.6% along its normal", "values": {"valence_offset_eV": 4.13, "conduction_offset_eV": -0.25, "work_of_separation_J_per_m2": 2.25, "shortest_distance_across_A": 1.96, "interface_dipole_eV": -2.43, "alignment": "straddling (type I), with the lower conduction edge in LaCrO₃ and the higher valence edge in LaCrO₃"}, "standard_errors": {"valence_offset_eV": 0.01, "conduction_offset_eV": 0.01, "interface_dipole_eV": 0.03}, "definitions": {"valence_offset_eV": "The film's valence edge less the substrate's.", "conduction_offset_eV": "The film's conduction edge less the substrate's.", "work_of_separation_J_per_m2": "The energy to part the interface into two relaxed slabs, with the film still strained.", "shortest_distance_across_A": "The shortest distance between an atom of the substrate and one of the film.", "interface_dipole_eV": "How far joining raises the film's levels against the substrate's, from where a common vacuum level puts them.", "standard_errors": "Rough allowances for tied endings, a field in a slab, charge in r²SCAN's bands or a semimetal's gap on the k-mesh. They aren't statistical, and leave out the method's own error."}, "search": ["the learned potential PET-MAD, with D3's dispersion, relaxed 32 placings of 2 pairs of endings, and has a work of separation of 2.05 J/m² for this one", "ScF₃ ends, before relaxing and in one cell of its face, in F, ScF at 1.4 Å, F₂ at 2.9 Å (the cut goes through a plane of F₂, and leaves it partly filled, with F)", "LaCrO₃ ends, before relaxing and in one cell of its face, in O₂, La₂Cr₂O₂ at 1.5 Å, O₄ at 2.9 Å (the cut goes through a plane of O₄, and leaves it partly filled, with O₂)", "the potential has no spin, and was given Ga in place of Cr"], "other_endings": ["in the same DFT with LaCrO₃ ending in O₂, La₂Cr₂O₂ at 1.2 Å, O₄ at 2.6 Å (the cut goes through a plane of O₄, and leaves it partly filled, with O₂), which ranks 0.01 J/m² behind: valence offset +4.15 eV, conduction offset −0.24 eV, dipole −2.49 eV and work of separation 2.25 J/m², with a bare ionisation energy of 6.16 eV for LaCrO₃ and O–Sc nearest across (its joined cell's furthest atom, of F, moved 0.50 Å; less sure, for a rearranged bare slab)", "another pair of endings ties with the first, in this ranking or in the potential's alone, so its values could have come first"], "bonding": "shortest distance across 1.96 Å (O–Sc, the film's atom first); contacts within 1.17 times their covalent radii and 0.7 Å of both atoms' shortest: O–Sc 4.4 per nm² at 1.96–1.98 Å, Cr–F 4.4 per nm² at 2.03–2.04 Å, La–F 4.4 per nm² at 2.67–2.72 Å", "magnetism": ["bulk LaCrO₃ is antiferromagnetic, with 2.7 µB on Cr, which came lowest from 4 collinear starts in VASP's r²SCAN before it was relaxed, by 28 meV for each magnetic atom; longer and non-collinear orders weren't tried, and the real crystal's may differ", "in our DFT code's spheres, which differ from VASP's, its magnetic atoms nearest the interface have 2.3 to 2.4 µB on Cr, against 2.2 µB on Cr at the bare face; inside the slab they have 2.3 to 2.4 µB on Cr", "LaCrO₃'s cells are counted as magnetic ones, and its slab's moments needn't cancel", "LaCrO₃'s edges leave out spin–orbit coupling", "with spins started as in the bulk, the joined cell has 0.0 µB, and its parts 0.0"], "moments_of_the_structures_atoms_bohr_magnetons": [0.0, -0.0, 0.0, 0.0, -0.0, -0.0, -0.0, -0.0, -0.0, 0.0, -0.0, 0.0, 0.0, 0.0, -0.0, -0.0, -0.0, 0.0, -0.0, 0.0, -0.0, 0.0, -0.0, 0.0, -0.0, 0.0, 0.0, 0.01, 0.0, 0.0, -0.0, 0.0, -0.0, 0.0, 0.0, -0.0, 0.0, -0.0, 0.0, -0.0, 0.0, -0.0, -0.0, 0.0, 0.0, -0.0, 0.0, 0.0, -0.0, -0.0, -0.0, 0.0, 0.0, -0.0, -0.0, -0.01, -0.03, 0.04, -0.01, -0.01, 2.13, -2.15, -0.03, 0.01, -0.0, 0.04, 0.04, -0.01, -0.0, -0.03, -2.27, 2.24, -0.02, 0.0, -0.0, -0.01, 0.0, -0.01, -0.0, 0.01, 2.35, -2.32, 0.01, -0.0, 0.01, -0.0, -0.01, 0.0, -0.0, 0.0, -2.34, 2.35, 0.0, -0.0, -0.01, 0.0, 0.01, -0.01, 0.0, 0.0, 2.35, -2.33, 0.0, -0.0, 0.0, -0.0, 0.0, -0.0, 0.0, -0.0, -2.35, 2.33, 0.0, 0.0, 0.01, -0.0, 0.0, -0.01, 0.0, 0.0, 2.36, -2.34, 0.0, -0.0, 0.01, -0.01], "structure": {"cell_A": [[0.0, 5.701, 0.0], [-8.063, 0.0, 0.0], [0.0, 0.0, 51.84]], "symbols": "F Sc F F F Sc F F F Sc F F F Sc F F F Sc F F F Sc F F F Sc F F F Sc F F F Sc F F F Sc F F F Sc F F F Sc F F F Sc F F F Sc F F O O La O Cr Cr O La O O O O La O Cr Cr O La O O O O La O Cr Cr O La O O O O La O Cr Cr O La O O O O La O Cr Cr O La O O O O La O Cr Cr O La O O O O La O Cr Cr O La O O", "substrate_atoms": 56, "positions_from_the_learned_potential_A": [[-4.03, 0.72, 6.61], [-4.03, 0.01, 8.3], [-2.01, 5.47, 8.33], [-4.03, 4.08, 9.53], [-4.03, 1.38, 9.71], [-4.03, 2.85, 11.09], [-2.01, 2.85, 11.12], [-4.03, 1.43, 12.51], [-4.03, 4.28, 12.51], [-4.03, 0.0, 13.94], [-2.02, 0.0, 13.94], [-4.03, 4.28, 15.36], [-4.03, 1.43, 15.36], [-4.03, 2.85, 16.79], [-2.02, 2.85, 16.79], [-4.03, 1.43, 18.21], [-4.03, 4.28, 18.21], [-4.03, 0.0, 19.64], [-2.02, 0.0, 19.64], [-4.03, 4.28, 21.06], [-4.03, 1.43, 21.06], [-4.03, 2.81, 22.47], [-2.01, 2.77, 22.52], [-4.15, 1.33, 23.86], [-3.93, 4.17, 23.97], [-4.04, 5.6, 25.32], [-2.04, 0.25, 25.51], [-4.26, 1.54, 26.66], [-0.0, 0.72, 6.61], [-8.06, 0.01, 8.3], [-6.04, 5.47, 8.33], [-0.0, 4.08, 9.53], [-8.06, 1.38, 9.71], [-8.06, 2.85, 11.09], [-6.04, 2.85, 11.12], [0.0, 1.43, 12.51], [0.0, 4.28, 12.51], [0.0, 0.0, 13.94], [-6.05, 0.0, 13.94], [0.0, 4.28, 15.36], [0.0, 1.43, 15.36], [0.0, 2.85, 16.79], [-6.05, 2.85, 16.79], [0.0, 1.43, 18.21], [0.0, 4.28, 18.21], [0.0, 0.0, 19.64], [-6.05, 0.0, 19.64], [0.0, 4.28, 21.06], [0.0, 1.43, 21.06], [-8.06, 2.89, 22.46], [-6.04, 2.94, 22.51], [-7.94, 1.49, 23.92], [-0.1, 4.34, 23.88], [-0.01, 0.11, 25.31], [-6.07, 5.44, 25.54], [-0.26, 4.21, 26.71], [-8.01, 5.02, 45.23], [-4.07, 1.17, 45.19], [-1.9, 0.22, 44.27], [-6.11, 3.14, 44.2], [-4.23, 2.69, 44.2], [-7.99, 3.37, 44.34], [-1.53, 2.48, 44.31], [-5.95, 0.04, 44.12], [-0.18, 4.16, 42.66], [-3.68, 4.32, 43.49], [-7.59, 1.25, 42.78], [-4.28, 1.64, 42.58], [-1.98, 2.91, 41.66], [-5.88, 5.21, 41.52], [-4.01, 0.06, 41.42], [-7.99, 5.66, 41.48], [-2.02, 0.37, 41.59], [-6.15, 2.79, 41.45], [-0.3, 4.2, 40.18], [-3.61, 4.14, 40.36], [-7.74, 1.29, 39.99], [-4.31, 1.27, 39.99], [-1.99, 5.69, 38.89], [-6.01, 3.26, 38.84], [-4.01, 2.86, 38.8], [-8.04, 2.87, 38.8], [-2.01, 2.47, 38.76], [-6.03, 0.04, 38.72], [-0.28, 4.44, 37.62], [-3.7, 4.45, 37.61], [-7.73, 1.6, 37.33], [-4.31, 1.59, 37.33], [-2.0, 2.89, 36.22], [-6.04, 5.32, 36.17], [-4.01, 0.01, 36.14], [-8.04, 0.01, 36.14], [-1.98, 0.41, 36.1], [-6.02, 2.84, 36.05], [-0.28, 4.12, 34.95], [-3.71, 4.14, 34.95], [-7.74, 1.29, 34.66], [-4.31, 1.27, 34.66], [-1.99, 5.69, 33.56], [-6.01, 3.26, 33.51], [-4.01, 2.86, 33.47], [-8.04, 2.87, 33.47], [-2.01, 2.47, 33.43], [-6.03, 0.04, 33.39], [-0.29, 4.36, 32.2], [-3.72, 4.49, 32.32], [-7.72, 1.51, 32.1], [-4.31, 1.61, 31.98], [-1.98, 2.91, 30.81], [-6.05, 5.34, 30.82], [-4.01, 0.03, 30.81], [-0.0, 0.04, 30.81], [-2.01, 0.43, 30.78], [-6.03, 2.84, 30.73], [-0.29, 4.36, 29.38], [-3.76, 4.14, 29.67], [-7.75, 1.47, 29.52], [-4.31, 1.26, 29.26], [-2.04, 0.08, 28.23], [-6.06, 3.24, 28.26], [-4.01, 2.97, 28.1], [-0.01, 2.75, 28.08], [-2.04, 2.49, 28.29], [-6.09, 5.67, 28.2], [-3.88, 4.57, 27.02], [-7.94, 1.18, 26.95]], "relaxed_positions_A": [[-4.03, 0.72, 6.61], [-4.03, 0.01, 8.3], [-2.01, 5.47, 8.33], [-4.03, 4.08, 9.53], [-4.03, 1.38, 9.71], [-4.03, 2.85, 11.09], [-2.01, 2.85, 11.12], [-4.03, 1.43, 12.51], [-4.03, 4.28, 12.51], [-4.03, 0.0, 13.94], [-2.02, 0.0, 13.94], [-4.03, 4.28, 15.36], [-4.03, 1.43, 15.36], [-4.03, 2.85, 16.79], [-2.02, 2.85, 16.79], [-4.03, 1.43, 18.21], [-4.03, 4.28, 18.21], [-4.03, 0.0, 19.64], [-2.02, 0.0, 19.64], [-4.03, 4.28, 21.06], [-4.03, 1.43, 21.06], [-4.04, 2.82, 22.49], [-2.02, 2.77, 22.5], [-4.15, 1.33, 23.84], [-3.93, 4.18, 23.97], [-4.04, 5.62, 25.35], [-2.04, 0.26, 25.5], [-4.29, 1.57, 26.62], [-0.0, 0.72, 6.61], [-8.06, 0.01, 8.3], [-6.04, 5.47, 8.33], [-0.0, 4.08, 9.53], [-8.06, 1.38, 9.71], [-8.06, 2.85, 11.09], [-6.04, 2.85, 11.12], [0.0, 1.43, 12.51], [0.0, 4.28, 12.51], [0.0, 0.0, 13.94], [-6.05, 0.0, 13.94], [0.0, 4.28, 15.36], [0.0, 1.43, 15.36], [0.0, 2.85, 16.79], [-6.05, 2.85, 16.79], [0.0, 1.43, 18.21], [0.0, 4.28, 18.21], [0.0, 0.0, 19.64], [-6.05, 0.0, 19.64], [0.0, 4.28, 21.06], [0.0, 1.43, 21.06], [-8.07, 2.88, 22.48], [-6.05, 2.94, 22.49], [-7.94, 1.48, 23.92], [-0.11, 4.33, 23.87], [-0.02, 0.09, 25.33], [-6.07, 5.43, 25.52], [-0.28, 4.2, 26.69], [-8.0, 5.02, 45.19], [-4.07, 1.17, 45.16], [-1.9, 0.22, 44.24], [-6.11, 3.14, 44.17], [-4.22, 2.69, 44.17], [-7.98, 3.37, 44.31], [-1.52, 2.48, 44.28], [-5.94, 0.04, 44.09], [-0.18, 4.16, 42.63], [-3.68, 4.32, 43.46], [-7.58, 1.25, 42.75], [-4.27, 1.63, 42.55], [-1.97, 2.91, 41.63], [-5.88, 5.21, 41.49], [-4.0, 0.06, 41.39], [-7.99, 5.65, 41.45], [-2.02, 0.37, 41.56], [-6.14, 2.79, 41.42], [-0.3, 4.2, 40.15], [-3.6, 4.14, 40.33], [-7.73, 1.28, 39.96], [-4.31, 1.27, 39.96], [-1.98, 5.69, 38.86], [-6.0, 3.26, 38.81], [-4.0, 2.86, 38.77], [-8.03, 2.86, 38.77], [-2.0, 2.46, 38.73], [-6.02, 0.04, 38.69], [-0.27, 4.44, 37.58], [-3.69, 4.45, 37.58], [-7.72, 1.6, 37.3], [-4.3, 1.59, 37.29], [-1.99, 2.89, 36.19], [-6.03, 5.31, 36.14], [-4.0, 0.01, 36.11], [-8.03, 0.01, 36.11], [-1.97, 0.41, 36.07], [-6.01, 2.84, 36.02], [-0.28, 4.12, 34.92], [-3.7, 4.14, 34.92], [-7.73, 1.28, 34.63], [-4.31, 1.27, 34.63], [-1.98, 5.69, 33.53], [-6.0, 3.26, 33.48], [-4.0, 2.86, 33.44], [-8.03, 2.86, 33.44], [-2.0, 2.46, 33.4], [-6.02, 0.04, 33.36], [-0.28, 4.36, 32.17], [-3.72, 4.47, 32.28], [-7.72, 1.51, 32.06], [-4.3, 1.6, 31.94], [-1.97, 2.9, 30.81], [-6.04, 5.35, 30.79], [-4.01, 0.02, 30.78], [0.0, 0.05, 30.79], [-2.01, 0.41, 30.76], [-6.02, 2.84, 30.73], [-0.28, 4.37, 29.36], [-3.76, 4.11, 29.64], [-7.76, 1.5, 29.5], [-4.3, 1.25, 29.24], [-2.03, 0.08, 28.21], [-6.05, 3.24, 28.27], [-4.03, 2.94, 28.12], [-0.02, 2.77, 28.1], [-2.02, 2.48, 28.29], [-6.08, 5.66, 28.18], [-3.88, 4.61, 27.04], [-7.93, 1.15, 26.96]], "largest_force_eV_per_A": 0.036}, "notes_on_the_results": {"warnings": ["ScF₃'s bare levels, and so the dipole, are those of its partly filled plane, and may be far from a real surface's. So may the line-up, where the crystals hardly bond.", "In the slab of LaCrO₃, the elements' potentials have shifted from the bulk's by amounts that differ by 0.26 eV, and their mean places its edges.", "Alone, the slab of LaCrO₃ has states deep in its gap, as a face that isn't fully reconstructed does. Its bare levels, the dipole and the work may therefore be far from a real surface's, and so may the line-up where the crystals hardly bond.", "The joined cell has rearranged, moving an atom of F in ScF₃ by 2.9 Å, and another search could end elsewhere.", "Alone, the slab of ScF₃ has rearranged, moving an atom of F by 1.4 Å. Its bare levels are that slab's, and the work is measured against it."]}, "run_times": ["structure search with the learned potential PET-MAD and D3 (126 atoms): 340 s on 16 vCPUs (AMD EPYC).", "r²SCAN+rVV10 potentials and edges of a bulk crystal in our DFT code, 2 runs (4 to 20 atoms): 6 to 41 s each on 16 vCPUs (AMD EPYC, Intel Xeon).", "HSE06 band edges of a bulk crystal in our DFT code, 2 runs (4 to 20 atoms): 5 to 23 s each on 16 vCPUs (AMD EPYC).", "r²SCAN+rVV10 relaxation of a slab in our DFT code, 5 runs (56 to 126 atoms): 49 to 1,962 s each on 16 vCPUs (AMD EPYC, Intel Xeon).", "r²SCAN+rVV10 single point of a slab in our DFT code, 5 runs (56 to 126 atoms): 33 to 371 s each on 16 vCPUs (AMD EPYC, Intel Xeon)."]}